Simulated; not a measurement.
{"reaction": "HfCpCl3 + Si(OCH3)(OSiH3)3 → Hf(CH3O)Cl3 + Si(OSiH3)3(cyclo[CHCHCHCHCH])", "site": "Si(OCH3)(OSiH3)3 stands for a methoxy group. The surface is silica.", "what": "Exchange. It breaks Hf–C and Si–O, and makes Hf–O and Si–C.", "abbreviations": {"Cp": "cyclopentadienyl, C5H5"}, "about": "In area-selective deposition, unwanted growth often starts at a few sites or flaws of the surface that should stay bare. This is one first reaction at such a site, of a precursor, a fragment of one, an inhibitor, a co-reactant or a by-product. The second reactant is a small molecule that stands for one site of a surface, and its other groups only cap the bonds that would go on into the solid. It's free in the gas, so it lacks the solid's stiffness, crowding and neighbouring sites, and a cap that bends round and binds can set a value or a trend. Each molecule is taken as a monomer, though some dimerise, as many of Al's do. The entropies and rates are those of two free molecules, so they don't give a chance of sticking to a surface. The reaction was listed by rule, so the same pair may react faster in another way, and its molecules may never have been made. A complex may be held by a cap, and needn't be the lowest. Formulas show which atoms were joined at the start, and no multiple bonds.", "method": {"program": "PySCF 2.15.1, in Gaussian basis sets with density fitting. Elements beyond Kr have scalar-relativistic core potentials, and lighter ones no relativity.", "search": "The learned potential OrbMol-v2 searched each molecule's shapes, conformers and spins. It sought the path from random guesses with the bonds half made, and by drawing the free molecules together, and followed each saddle down on both sides. Isomers of one complex are taken to interconvert freely.", "structures": "The lowest few forms of each molecule and the lowest path's saddles were relaxed in ωB97X-D3(BJ), in def2-TZVP with def2-SVP on C and H. So were that path's intermediates, and the reactants' complex and the deepest one where the potential binds them by over 34 kJ/mol, in one whole spin. That functional also gave the harmonic vibrations (by finite differences), the dipoles, the Mayer bond orders and the Hirshfeld charges, whose free atoms are spherical, spin-restricted Hartree–Fock ones.", "energies": "Single points on those structures in def2-TZVPD, with no counterpoise correction. ωB97M-V is the main method, and each molecule has the spin that is lowest in it. Open shells are unrestricted, and so is a singlet saddle, pair's complex or molecule with a partly filled d shell, where ωB97X-D3(BJ) finds that lower. Those states were tested for stability only in that functional, from which the others start. The d⁰ molecules of Cr, Ru and Os were tested too, unless a doubt says otherwise, but are taken as open shells only where all four functionals prefer that by 8 kJ/mol or more, since exact exchange favours it. Other singlet molecules are restricted and untested. r²SCAN has no exact exchange, and usually puts barriers too low. Spin–orbit coupling is left out, but for the levels of free O, OH and halogen atoms, which are from separate first-order PBE0 runs in our DFT code.", "thermal_terms": "Ideal gases at 1 bar, of rigid rotors with unscaled harmonic vibrations, each in one conformer. The entropy of modes under about 100 cm⁻¹ is damped by Grimme's formula. All the methods share these terms.", "rates": "Transition-state theory from the free reactants over each saddle, with Eckart's tunnelling. That is in series with their meeting, as hard spheres 5 Å across, and with the products' parting, by detailed balance with such a meeting (or for a single product, with its falling apart at kT/h). They're forward rates, in the limit of high pressure, with any complex in a steady state. An error of 10 kJ/mol changes one eightfold at 300 °C. The shared entropies' error can be tenfold too, and isn't in the spread.", "starts": "The second search also started from saddles that further searches had found on the potential, mostly by starting from the same molecule's at other sites."}, "known_errors": ["Against measurements on small molecules, ωB97M-V missed three of our five marks. Its reaction enthalpies are off by 7 kJ/mol on average (8%) in 27 cases with no transition metal, which passed, and by 20 (24%) in 14 with one, which missed. Its 16 rates of abstraction are off threefold on average, which passed. Its 12 other rates are off twentyfold, and their changes between like cases by 106%, which missed. The worst are its only two of transition metals: Ti(NMe2)4 with NH3 is ten million times too slow, for no known reason, and Fe(CO)4 with H2, which changes spin, 20,000 times too fast. Its 20 activation energies are off by 7 kJ/mol (42%), which missed. In that order CCSD(T), which lacks that Ti case, is off by 6%, 16%, elevenfold, eightfold and 21%. Four more cases have no calculated rate. Nearly all the rates are of silanes and germanes, and none is of Mo, W, Ru, Rh or Ir, nor of an exchange between centres, a silylation, an addition to an oxo or a transfer of O.", "In 47 random cases with a rate, most of them small, a separate search from other random starts gave one over ten times higher in 1 (2%), by 300,000 times, and over ten times lower in 2.", "DFT refines only the potential's lowest saddle for a stage, unless that fails. ", "No site's model was checked against a measurement on a surface. So a small difference between two sites may be chance."], "molecules": {"HfCpCl3": {"spin": "singlet", "reacting_bonds": ["Hf–C 2.47 Å, order 0.37; summed over that group's 5 donor atoms, 1.82"], "charges_e": ["Hf +0.56"], "dipole_D": 4.32, "symmetry_number": 1}, "Si(OCH3)(OSiH3)3": {"spin": "singlet", "reacting_bonds": ["Si–O 1.62 Å, order 1.24"], "charges_e": ["Si +0.60"], "dipole_D": 1.13, "symmetry_number": 1}, "Hf(CH3O)Cl3": {"spin": "singlet", "reacting_bonds": ["Hf–O 1.87 Å, order 1.17"], "charges_e": ["Hf +0.71"], "dipole_D": 3.44, "symmetry_number": 3}, "Si(OSiH3)3(cyclo[CHCHCHCHCH])": {"spin": "singlet", "reacting_bonds": ["Si–C 1.87 Å, order 0.98"], "charges_e": ["Si +0.56"], "dipole_D": 0.71, "symmetry_number": 1}}, "reaction_enthalpy_at_298_K_kJ_mol": {"ωB97M-V": 101.5, "PW6B95-D3(BJ)": 103.9, "PBE0-D3(BJ)": 95.2, "r²SCAN-D4": 92.2, "range": "11.7 kJ/mol, 12% of their mean size", "signs": "agree"}, "of_which_zero_point_kJ_mol": -3.9, "reaction_entropy_at_298_K_J_mol_K": -13.5, "ωB97M-V_reaction_free_energy_at_1_bar_kJ_mol": {"100 °C": 106.5, "200 °C": 107.6, "300 °C": 108.6, "400 °C": 109.6}, "paths": [{"whole_spin": "singlet", "tries": 202, "path": "The lowest that one search found. A lower one may exist.", "another_search": "Those tries were in two searches, and the other's path is 3.3 powers of ten slower at 300 °C in ωB97M-V.", "stages": [{"saddle_between": "the reactants' complex and the products' complex, by descents on the potential, whose saddle is like this one", "imaginary_mode_cm-1": "120i", "enthalpy_over_the_free_reactants_at_298_K_kJ_mol": {"ωB97M-V": 111.6, "PW6B95-D3(BJ)": 107.3, "PBE0-D3(BJ)": 116.2, "r²SCAN-D4": 113.8, "range": "8.9 kJ/mol, 8% of their mean size", "signs": "agree"}, "of_which_zero_point_kJ_mol": 3.7, "entropy_at_298_K_J_mol_K": -257.9, "parting": ["Hf–C 2.45 Å, order 0.55; summed over that group's 5 donor atoms, 0.80", "Si–O 1.70 Å, order 0.87"], "forming": ["Hf–O 2.16 Å, order 0.49", "Si–C 2.70 Å, order 0.21"], "other_bonds_between_the_two": ["Hf–O 2.32 Å, order 0.30", "C–Si 2.67 Å, order 0.23"], "charge_on_the_first_reactants_atoms_e": -0.2, "structure_Å": "Hf 0.00 0.00 0.00; C -2.07 -0.69 -2.20; H -1.54 -1.32 -2.92; C -2.13 -0.93 -0.78; H -1.86 -1.88 -0.32; C -3.10 -0.01 -0.25; H -3.40 0.04 0.80; C -3.57 0.79 -1.28; H -4.29 1.60 -1.18; C -2.93 0.39 -2.49; H -3.17 0.79 -3.48; Cl -0.83 0.03 2.20; Cl 1.84 1.44 0.48; Cl 1.03 -2.12 -0.19; C -1.22 2.93 -0.56; H -0.33 3.58 -0.51; H -1.63 2.74 0.44; H -1.99 3.38 -1.20; O -0.83 1.66 -1.11; Si -0.40 1.33 -2.73; O -0.71 0.83 -4.24; Si -1.44 0.30 -5.61; H -2.70 1.06 -5.83; H -1.75 -1.15 -5.47; H -0.51 0.52 -6.74; O 0.73 0.23 -2.19; Si 1.81 -0.70 -3.08; H 1.14 -1.96 -3.48; H 2.15 0.10 -4.28; H 3.01 -0.93 -2.25; O 0.14 2.83 -3.05; Si 0.53 3.53 -4.50; H 1.60 2.76 -5.17; H -0.67 3.59 -5.37; H 1.00 4.91 -4.20"}]}], "rates": {"°C": [100, 200, 300, 400], "log10_rate_constant_cm3_per_molecule_and_s": {"ωB97M-V": [-35.4, -31.7, -29.3, -27.5], "PW6B95-D3(BJ)": [-34.8, -31.3, -28.9, -27.2], "PBE0-D3(BJ)": [-36.0, -32.2, -29.7, -27.9], "r²SCAN-D4": [-35.7, -32.0, -29.5, -27.7], "range": [1.2, 0.9, 0.8, 0.7]}, "ωB97M-V_log10_chance_per_collision": [-25.7, -22.1, -19.7, -18.0], "ωB97M-V_limited_at_300_°C_by": "a saddle", "ωB97M-V_tunnelling_factor_at_the_highest_saddle": [1.0, 1.0, 1.0, 1.0]}, "doubts": ["Some of these results are doubtful; see the notes after them."], "notes_on_the_results": {"doubts": ["The highest saddle is also held by another of the model's groups (Hf–O 2.32 Å, order 0.30). Unless that is a neighbouring group of the site itself, a surface may not offer it, so the saddle may lie too low."]}, "run_times": ["search over shapes, conformers and spins, with the learned potential OrbMol-v2, 3 runs (9 to 21 atoms): 15 to 102 s each on 4 vCPUs (AMD EPYC, Intel Xeon).", "ωB97X-D3(BJ) relaxations and vibrations, and single points in four functionals, in PySCF, 2 runs (9 to 14 atoms): 633 to 1,043 s each on 8 vCPUs (AMD EPYC).", "ωB97X-D3(BJ) relaxations and vibrations, and single points in four functionals, in PySCF, 2 runs (21 to 26 atoms): 1,387 to 2,479 s each on 16 vCPUs (AMD EPYC).", "search over shapes, conformers and spins, with the learned potential OrbMol-v2 (26 atoms): 172 s on 16 vCPUs (AMD EPYC).", "search for a reaction's path, with the learned potential OrbMol-v2, 2 runs (35 atoms): 1,484 to 1,912 s each on 16 vCPUs (AMD EPYC, Intel Xeon).", "ωB97X-D3(BJ) saddle search and vibrations, and single points in four functionals, in PySCF, 2 runs (35 atoms): 8,829 to 10,653 s each on 32 vCPUs (AMD EPYC).", "ωB97X-D3(BJ) relaxation of a complex, its vibrations, and single points in four functionals, in PySCF, 2 runs (35 atoms): 11,201 to 11,375 s each on 32 vCPUs (AMD EPYC, Intel Xeon)."]}